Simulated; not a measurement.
{"formula": "BaCa2MoN4", "space_group": "Pbca", "property": "orbital make-up of the electronic states", "method": {"name": "r²SCAN, with Löwdin's projections of the states", "program": "our DFT code", "known_error": "In our tests on 61 crystals, our DFT code and VASP agreed within 0.05 eV on a centre and 1 point on a share nine times in ten, but another choice of orbitals often changes a share by 10 to 60% of itself, and typically moves a centre by 0.1 eV, or by 0.3 for an early metal's d and 0.7 for a metal's p."}, "notes": ["Our DFT code projects the states on free atoms' orbitals, made orthogonal by Löwdin's method, and our own script averages over energy, so counts and shares are approximate.", "A shell's centre is the mean energy of the middle 80% of its filled states, over all its element's atoms, and its marks are the means around their 10% and 90% points. Its count includes its share of the bonds, so a formally empty shell has one too.", "What a shell has below the lowest energy that is counted, as in the 2s bands of N, O and F, is left out, so its count can be short.", "Energies are from the valence-band top, and states are counted down to −12 eV, or −17 for Ba 5p. A shell may have gaps between its marks, so its centre is a mean and needn't be a level. Weight in a distant band can pull a mark far out, and the centre too.", "The shares of the highest filled and the lowest empty state are means over any states that are degenerate with them. Those within 0.3 eV can differ, since a flatter band nearby can outweigh that state.", "The rest of the states lies in shells that aren't named, such as most elements' outer s, or in no orbital, as between the atoms. Most metals' empty p shells aren't projected on, so their neighbours' counts and shares take in part of that weight.", "The empty d shells of Ba and Ca are projected on for the shares, and not for the counts.", "The d shells of Ba and Ca are wide enough to take in part of the neighbours' states, so their weight in the filled states can be too high.", "These states are calculated without spin–orbit coupling, which would split Ba 5p.", "The remaining notes are on the crystal's structure and ground state.", "The gap in r²SCAN is typically 20 to 30% too narrow, by our tests."], "structure": {"cell": {"a": 9.338, "b": 11.637, "c": 10.198}, "sites": [["Ba", "8c", 0.1813, 0.1217, 0.2384], ["Ca", "8c", 0.0326, 0.1034, 0.6224], ["Ca", "8c", 0.1238, 0.6322, 0.5391], ["Mo", "8c", 0.1985, 0.1114, 0.9023], ["N", "8c", 0.0595, 0.009, 0.8444], ["N", "8c", 0.1115, 0.2314, 0.9944], ["N", "8c", 0.1789, 0.528, 0.01], ["N", "8c", 0.1988, 0.6669, 0.7604]], "relaxed_in": "r²SCAN", "starting_structure": "a guess, made by putting other elements into another crystal's structure, and relaxing or resizing it with learned potentials"}, "values": {"filled_shells": {"Ba 5p": {"electrons_per_atom": 5.9, "centre_eV": -11.67, "lower_mark_eV": -13.1, "upper_mark_eV": -10.8}, "Mo 4d": {"electrons_per_atom": 4.1, "centre_eV": -3.09, "lower_mark_eV": -4.7, "upper_mark_eV": -2.6}, "N 2p": {"electrons_per_atom": 4.4, "centre_eV": -1.55, "lower_mark_eV": -3.3, "upper_mark_eV": -0.3}}, "shares_within_0.3_eV_of_the_valence_band_top_percent": {"N 2p": 88, "Ca 3d": 5, "Ba 5d": 3, "Mo 4d": 1, "the rest": 3}, "shares_within_0.3_eV_of_the_conduction_band_bottom_percent": {"Mo 4d": 30, "Ca 3d": 24, "Ba 5d": 21, "N 2p": 15, "the rest": 10}, "shares_of_the_highest_filled_state_percent": {"N 2p": 92, "Ca 3d": 3, "Ba 5d": 1, "the rest": 3}, "shares_of_the_lowest_empty_state_percent": {"Mo 4d": 31, "Ca 3d": 24, "Ba 5d": 23, "N 2p": 12, "the rest": 9}}, "ground_state": {"method": "r²SCAN", "program": "our DFT code", "energy_above_hull_meV_per_atom": 0, "magnetic_order": "none"}, "notes_on_the_results": {"notes": ["The highest energy at which Ba 5p holds most of the states is −11.01 eV, and the next band begins 7.25 eV above that."]}, "run_times": {"this_property": ["Our DFT code, r²SCAN single point with density of states, 2 runs (64 atoms, 3×3×3 k-mesh, 180-point k-mesh for the density of states): 3.2 to 6.7 min each on 16 vCPUs.", "Of these, the runs added for the analysis of the shells (methods run: r²SCAN) used 52 vCPU-minutes.", "Of these, the runs added for the analysis of the band edges (methods run: r²SCAN) used 1.8 vCPU-hours.", "A calculation may also rest on runs that weren't added for it."]}}